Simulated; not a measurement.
{"formula": "CaFeIrC2", "space_group": "Cm", "property": "orbital make-up of the electronic states", "method": {"name": "r²SCAN, with Löwdin's projections of the states", "program": "our DFT code", "known_error": "In our tests on 61 crystals, our DFT code and VASP agreed within 0.05 eV on a centre and 1 point on a share nine times in ten, but another choice of orbitals often changes a share by 10 to 60% of itself, and typically moves a centre by 0.1 eV, or by 0.3 for an early metal's d and 0.7 for a metal's p."}, "notes": ["Our DFT code projects the states on free atoms' orbitals, made orthogonal by Löwdin's method, and our own script averages over energy, so counts and shares are approximate.", "A shell's centre is the mean energy of the middle 80% of its filled states, over all its element's atoms, and its marks are the means around their 10% and 90% points. Its count includes its share of the bonds, so a formally empty shell has one too.", "Energies are from the Fermi level, and states are counted down to −12 eV, or −17 for C 2p. A shell may have gaps between its marks, so its centre is a mean and needn't be a level. Weight in a distant band can pull a mark far out, and the centre too.", "Densities of states are of both spins, and are converged to about 5%, except beside narrow peaks and in dips. Those at the Fermi level are averaged over about 0.1 eV, so beside a steep edge they take in its tail.", "The rest of the states lies in shells that aren't named, such as most elements' outer s, or in no orbital, as between the atoms. Most metals' empty p shells aren't projected on, so their neighbours' counts and shares take in part of that weight.", "The empty d shell of Ca is projected on for the shares, and not for the counts.", "The d shell of Ca is wide enough to take in part of the neighbours' states, so its weight at the Fermi level can be too high.", "These states are calculated without spin–orbit coupling, which would split Ir 5d.", "The remaining notes are on the crystal's structure and ground state.", "r²SCAN can give a metal moments that are too large, or that the real one lacks, and can choose the wrong order."], "caution": "The crystal's structure or ground state is in some doubt; see the notes after the results.", "structure": {"cell": {"a": 10.788, "b": 3.521, "c": 3.713, "beta": 107.14}, "sites": [["Ca", "2a", 0, 0, 0], ["Fe", "2a", 0.2337, 0, 0.7317], ["Ir", "2a", 0.7583, 0, 0.2496], ["C", "2a", 0.3446, 0, 0.2301], ["C", "2a", 0.6631, 0, 0.6421]], "relaxed_in": "r²SCAN", "starting_structure": "a guess, made by putting other elements into a structure that a learned potential had relaxed, and scaling its cell"}, "values": {"filled_shells": {"Fe 3d": {"electrons_per_atom": 6.7, "centre_eV": -2.42, "lower_mark_eV": -5.4, "upper_mark_eV": -0.7}, "Ir 5d": {"electrons_per_atom": 7.3, "centre_eV": -4.31, "lower_mark_eV": -6.9, "upper_mark_eV": -1.2}, "C 2p": {"electrons_per_atom": 3.4, "centre_eV": -4.78, "lower_mark_eV": -7.0, "upper_mark_eV": -1.4}}, "states_at_the_fermi_level_per_eV_per_atom": 0.23, "mean_states_per_eV_per_atom_in_ranges_from_the_fermi_level": {"−1.5 to 0 eV": 0.56, "−0.3 to 0 eV": 0.27, "0 to 0.3 eV": 0.21, "0 to 1.5 eV": 0.42}, "shares_at_the_fermi_level_percent": {"Fe 3d": 38, "C 2p": 24, "Ir 5d": 18, "Ca 3d": 9, "the rest": 10}, "states_at_the_fermi_level_per_eV_per_atom_of_its_element": {"Ca 3d": 0.11, "Fe 3d": 0.43, "Ir 5d": 0.2, "C 2p": 0.14}}, "ground_state": {"method": "r²SCAN", "program": "our DFT code", "energy_above_hull_meV_per_atom": 395, "magnetic_order": "antiferromagnetic"}, "notes_on_the_results": {"notes": ["Within 1.5 eV of the Fermi level the density of states, per eV and atom and averaged over about 0.1 eV, is highest (0.97) at −0.90 eV. It stays above half of that from −1.33 to −0.53 eV. Within 1.5 eV of the Fermi level it is lowest (0.19) at +0.15 eV.", "The remaining notes are on the crystal's structure and ground state.", "The crystal's relaxation began in space group I-4m2 with 5 atoms in the primitive cell, and didn't keep that symmetry.", "Against the structure on which the magnetic orders were first compared, the lowest one's relaxation strains the crystal by up to 4.1% and shifts atoms by up to 0.31 Å."]}, "run_times": {"this_property": ["Our DFT code, r²SCAN single point with density of states, 2 runs (10 atoms, 605 k-points, 4,000-point k-mesh for the density of states, spin-polarised): 1.9 to 2.1 min each on 16 vCPUs (AMD EPYC).", "Of these, the runs added for the analysis of the shells (methods run: r²SCAN) used 31 vCPU-minutes.", "Of these, the runs added for the analysis of the Fermi level (methods run: r²SCAN) used 33 vCPU-minutes.", "A calculation may also rest on runs that weren't added for it."]}}